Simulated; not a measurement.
{"title": "Electromigration barriers: the Al interstitial in PtAl", "crystal": {"formula": "PtAl", "structure": "B20", "space group": "P2_13 (198)", "r²SCAN conventional cell's edges in Å, and its angles": [4.88, 4.88, 4.88, 90.0, 90.0, 90.0]}, "method": "Plane-wave PAW DFT in our DFT code, in a periodic cell of 128 sites, at the perfect crystal's lattice at 0 K, with no spin–orbit coupling or zero-point energy. The learned potential PET-MAD proposed the starting structures, and gives none of the values. Structures and vibrations are r²SCAN's, without spin, with 0.25 eV of Gaussian smearing and k-points about 0.23 Å⁻¹ apart. Energies are single points on an interpolated mesh that is three times as fine, extrapolated from 0.15 eV of smearing to none, each with a search for lower electronic and magnetic states at 0.32 Å⁻¹. PBEsol and RPBE take those structures, scaled to their own volumes of the crystal. The smooth cutoff's middle is 570 eV in r²SCAN and 360 eV in the others. Each energy is corrected to zero pressure, by r²SCAN's stress and bulk modulus.", "lab_check": "This method missed its lab check. The main method differed from the measured values of 12 energies of vacancies' formation and migration by 12% on average; 5 elements' activation energies of self-diffusion by 3% on average; 5 elements' diffusion coefficients at high temperatures by a factor of 6.9 on average (all too low); 7 tracers' activation energies in compounds by 27% on average (5 too high); and 4 tracers' diffusion coefficients in compounds by a factor of 110 on average (all too low). Those are in Al, Co, Cu, Mo, MoSi2, Ni2Si, Ni3Al, NiAl, TiAl and W, and we found no firm value for Ru, Rh or Ir. Only the compounds' tracers were outside our limits. Compounds were taken as exactly stoichiometric, though a slight excess of one element can move their energies by more than these misses.", "our_tests": "In r²SCAN, in five or six crystals of high symmetry, cells of over twice the size moved 24 single defects' formation energies by 2% on average (0.13 eV at most), and 10 vacancies' barriers by 2% (0.08 eV). One of those cells' 9 searches for an interstitial missed its lowest form, by 0.2 eV. Denser k-points moved such energies by under 1% on average, and prefactors by up to threefold. A second search, on another potential, repeated 20 of 20 defects' barriers, and VASP's single points differed on 13 by under 1% on average (0.04 eV at most). A search can still miss a lower form or route. ", "about": "As this defect travels it carries 1 Al atom with it. A migration barrier is the highest saddle of the lowest route found on which the defect advances without end, over the lowest form that has the same atoms, which needn't lie on that route. How much it carries depends on its number too, so the activation energy adds its formation energy, with atoms taken from or given to the bulk. That is an effective energy at 300 °C, with the chemical potentials that the bulk's single defects set at the exact composition. Rates are from classical harmonic transition-state theory, with the forms in equilibrium with each other, and are poor for barriers under about 0.15 eV. All methods use r²SCAN's vibrations of all the free atoms, in which any mode under 1.0 THz counts as that, but for a saddle's unstable one. Diffusion is that of a walk on the listed hops. A hop with no prefactor of its own takes that of r²SCAN's limiting one, and a form with no vibrations of its own takes the entropy of r²SCAN's lowest. The walk's count of parallel paths can be threefold off. The temperatures stand for a working chip, an accelerated test and the hottest step in making its wiring, at zero pressure. The current's force isn't calculated here. Lengths are in Å, volumes in Å³, charges in e and moments in μB. Bader charges are rough, and are left out where the program found their basins unstable. In r²SCAN the Al interstitial rests at 0 K as Al on Pt's site and Pt interstitial, which is 0.55 eV lower, and its barrier counts from there.", "search": {"about": "The potential tried the extra atom's hops, alone and in exchange with a neighbour. The defect could have at most two further misplaced atoms or empty sites, within about 5 Å. It sought no saddle over 7 eV. r²SCAN screened the likely hops by single points, and refined the lowest routes by climbing-image elastic bands.", "on the potential": {"forms": 6, "elastic bands": 374}, "in r²SCAN": {"single points": 15, "relaxations": 2, "elastic bands": 1}}, "effective formation energy of its lowest form, eV": {"r²SCAN": 4.68, "PBEsol": 4.66, "RPBE": 4.19, "spread": "0.48 eV, or 11% of their mean size"}, "binding energy of form 1 against its parts far apart (Al on Pt's site and Pt interstitial), in eV, positive if bound": {"r²SCAN": 1.89, "PBEsol": 1.78, "RPBE": 1.66}, "supercell": [[9.7591, 9.7591, 0.0], [9.7591, 0.0, 9.7591], [9.7591, -9.7591, 0.0]], "perfect crystal, in r²SCAN": {"Al": {"mean Bader charge": 2.21, "mean Bader volume": 4.8}, "Pt": {"mean Bader charge": -2.21, "mean Bader volume": 24.3}}, "forms, with energies over each method's lowest": [{"form": 1, "energy, eV": {"r²SCAN": 0.0, "PBEsol": 0.0, "RPBE": 0.0}, "in r²SCAN": {"parts": [{"part": "Al on Pt's site", "neighbours": {"Pt": "1 at 2.31, 3 at 2.68", "Al": "1 at 2.50, 3 at 2.68"}}, {"part": "Pt interstitial", "neighbours": {"Al": "3 at 2.28, 1 at 2.31", "Pt": "3 at 2.75"}}], "the parts' distances from each other, from an antisite's lattice site": [1.97], "structure": {"elements, in order": "Al65Pt64", "positions": [[13.8618, -5.6565, 4.1027], [3.6983, 0.5055, 1.8071], [11.5667, -6.0603, 0.5051], [20.0237, 1.8075, 3.6983], [8.98, -0.7465, 4.1086], [8.0625, -4.1293, 1.6835], [6.5887, -1.7038, 0.7468], [15.41, 6.5201, 3.2107], [8.9891, 4.1386, 4.0982], [8.1169, 0.7747, 1.6918], [6.6173, 3.2417, 0.7382], [5.6994, 1.7258, 3.2185], [18.7738, -5.6312, 8.9958], [8.0966, 0.7603, 6.5599], [16.3229, -6.5564, 5.6352], [25.1857, 1.6891, 8.0906], [18.755, -0.7445, 4.1277], [8.0907, 5.6672, 1.6891], [16.319, -1.6625, 0.7602], [15.3945, -3.1955, 3.2028], [13.8575, -0.7701, 4.1386], [12.9778, -4.0596, 1.7258], [11.4512, -1.6421, 0.7746], [10.4974, -3.1418, 3.2418], [13.887, -0.7632, 9.0145], [12.962, -4.124, 6.5637], [11.4484, -1.6685, 5.6673], [20.2786, 6.5597, 8.0966], [13.8664, 4.1073, 4.1072], [12.9453, 0.7595, 1.6832], [11.4425, 3.1859, 0.7594], [10.5186, 1.6832, 3.186], [13.9315, 4.1341, 8.9213], [12.9418, 0.7453, 6.594], [11.4198, 3.2008, 5.562], [10.5577, 1.7414, 7.922], [13.8931, 8.9214, 4.1721], [12.9601, 5.5621, 1.6606], [11.5005, 7.9219, 0.7984], [10.5046, 6.5942, 3.1825], [23.627, -0.7792, 9.0126], [12.97, 5.651, 6.5198], [21.2019, -1.6965, 5.6293], [20.2652, -3.1704, 8.0551], [18.7607, -0.7577, 9.0013], [17.8251, -4.1086, 6.5432], [16.3025, -1.6933, 5.6505], [15.4098, -3.2159, 8.0658], [18.6805, 4.1723, 4.1341], [17.6813, 0.7984, 1.7415], [16.3533, 3.1826, 0.7454], [15.3213, 1.6607, 3.2009], [18.7719, 4.1085, 8.9799], [17.8145, 0.7469, 6.5887], [16.2791, 3.2108, 5.6509], [15.3889, 1.6836, 8.0625], [18.6407, 8.8814, 8.8815], [17.8395, 5.6355, 6.5557], [16.315, 8.0804, 5.6355], [15.3947, 6.5559, 8.0803], [23.657, 4.0982, 8.989], [22.76, 0.7383, 6.617], [21.2442, 3.2185, 5.6994], [20.293, 1.6918, 8.1169], [10.3226, -9.1957, 0.5634], [11.3761, -5.5233, 3.311], [13.0699, -8.1422, 4.2353], [13.9949, -6.4481, 1.6171], [5.6604, -4.1585, 0.7301], [6.5411, -0.7573, 3.1837], [8.054, -3.1841, 4.1186], [8.975, -1.6561, 1.6969], [5.7835, 0.7854, 0.6897], [16.3268, -5.6126, 3.2031], [8.0908, 1.6879, 4.1225], [9.0084, 3.2096, 1.6817], [15.4231, -9.0084, 5.6592], [16.35, -5.6637, 8.0782], [17.99, -8.1189, 9.0486], [18.742, -6.5362, 6.5244], [15.4184, -4.0953, 0.7507], [16.2836, -0.7762, 3.2229], [17.8374, -3.1683, 4.0955], [18.8076, -1.5286, 1.6402], [10.4489, -3.9754, 0.7854], [11.441, -0.7508, 3.2096], [12.9623, -3.1916, 4.1466], [13.8817, -1.6683, 1.6879], [10.51, -4.0999, 5.6639], [11.3994, -0.7108, 8.2305], [12.9821, -3.2348, 8.9827], [13.8548, -1.6809, 6.5908], [10.5176, 0.7584, 0.7584], [11.4242, 4.1281, 3.1813], [12.9406, 1.665, 4.1281], [13.8873, 3.1814, 1.665], [10.5255, 0.738, 5.6116], [21.1851, -5.5788, 7.9179], [12.931, 1.6823, 9.0132], [13.8665, 3.1853, 6.5338], [10.4972, 5.6115, 0.7663], [21.2004, -0.7455, 3.1714], [12.9445, 6.534, 4.1072], [4.1803, -1.841, 1.6666], [20.2485, -4.0987, 5.6005], [21.2154, -0.7841, 8.1027], [22.702, -3.2181, 9.0016], [23.6369, -1.7051, 6.5748], [15.3909, -4.1275, 5.6317], [16.32, -0.7752, 8.0794], [17.8387, -3.1983, 8.9839], [18.7432, -1.6797, 6.5607], [15.3709, 0.7664, 0.738], [16.2931, 4.1074, 3.1852], [17.6773, 1.6669, 4.1804], [9.0134, -6.5871, 1.6822], [15.3598, 0.7302, 5.6604], [16.3341, 4.1186, 8.0539], [17.8621, 1.6969, 8.975], [18.7609, 3.1837, 6.5411], [15.3984, 5.6393, 5.6391], [26.0438, -0.7477, 8.0573], [17.8165, 6.5254, 9.0114], [9.0115, -1.7018, 6.5254], [20.3036, 0.6899, 5.7833], [21.2063, 4.1223, 8.0908], [22.728, 1.6817, 9.0082], [13.9058, -6.5562, 6.5674], [11.6544, -7.8632, 1.8951]]}}}, {"form": 2, "energy, eV": {"r²SCAN": 0.55, "PBEsol": 0.45, "RPBE": 0.51}, "in r²SCAN": {"parts": [{"part": "Al interstitial", "neighbours": {"Pt": "3 at 2.35, 1 at 2.47", "Al": "3 at 2.36"}}]}}], "hops, with energies likewise": [{"hop": 1, "from form": 2, "to form": 2, "moves": ["Al goes 1.69 Å, from off the sites to Al's site", "Al goes 1.65 Å, from Al's site to off the sites"], "saddle, eV": {"r²SCAN": 0.57, "PBEsol": 0.49, "RPBE": 0.53}, "r²SCAN Vineyard prefactor from form 1, THz": 25.0}], "directions": {"in any direction": {"the hops in one period of r²SCAN's route, each in some orientation and sense": [1, 1], "limiting hop": {"r²SCAN": 1, "PBEsol": 1, "RPBE": 1}, "migration barrier, eV": {"r²SCAN": 0.57, "PBEsol": 0.49, "RPBE": 0.53, "spread": "0.09 eV, or 16% of their mean size"}, "form 1 isn't on this route, whose barrier from its own lowest form is, in eV": {"r²SCAN": 0.02, "PBEsol": 0.04, "RPBE": 0.02}, "activation energy, with its formation, eV": {"r²SCAN": 5.25, "PBEsol": 5.14, "RPBE": 4.72, "spread": "0.53 eV, or 10% of their mean size"}, "r²SCAN migration volume": -2.9, "rates": {"r²SCAN unstable mode, i THz": 1.0, "r²SCAN Vineyard prefactor from form 1, in the fixed cell, THz": 25.0, "prefactor with thermal expansion, as used, THz": 6.7, "log10 of the passages over one such saddle each way, per second, over the number of defects in the lowest form": {"100 °C": {"r²SCAN": 5.1, "PBEsol": 6.3, "RPBE": 5.7, "spread": 1.2}, "300 °C": {"r²SCAN": 7.8, "PBEsol": 8.6, "RPBE": 8.2, "spread": 0.8}, "400 °C": {"r²SCAN": 8.5, "PBEsol": 9.2, "RPBE": 8.9, "spread": 0.7}}}, "log10 of the defect's own diffusion coefficient at 300 °C, in cm²/s": {"r²SCAN": -7.3, "PBEsol": -6.5, "RPBE": -6.9}, "limiting saddle, in r²SCAN": {"moving atoms": [{"element": "Al", "off the straight line": 0.06, "neighbours": {"Pt": "1 at 2.34, 1 at 2.45, 1 at 2.52, 1 at 2.55, 1 at 2.70", "Al": "1 at 2.36, 1 at 2.49, 1 at 2.59"}, "Bader charge": 1.98, "Bader volume": 5.4}, {"element": "Al", "off the straight line": 0.09, "neighbours": {"Pt": "1 at 2.30, 1 at 2.32, 1 at 2.46, 1 at 2.54, 1 at 2.88", "Al": "1 at 2.36, 1 at 2.41, 1 at 2.47"}, "Bader charge": 1.95, "Bader volume": 5.2}], "structure": {"elements, in order": "Al65Pt64", "positions": [[13.8814, -5.6132, 4.1177], [4.4486, 0.1366, 2.3573], [11.306, -6.3635, 0.6055], [20.1347, 1.6812, 3.3064], [9.0281, -0.768, 4.1346], [8.0556, -4.1122, 1.6856], [6.5455, -1.6874, 0.7618], [15.4046, 6.491, 3.2197], [9.0202, 4.145, 4.1257], [8.1257, 0.7817, 1.6995], [6.6343, 3.3037, 0.7451], [5.8649, 1.9183, 3.3054], [18.7146, -5.6047, 8.981], [8.0871, 0.7575, 6.5718], [16.3498, -6.5274, 5.6675], [25.1455, 1.676, 8.0732], [18.7843, -0.7574, 4.1139], [8.1035, 5.6796, 1.6763], [16.317, -1.6698, 0.7763], [15.3943, -3.1578, 3.2195], [13.8712, -0.7704, 4.1401], [12.9482, -4.1047, 1.6916], [11.43, -1.6609, 0.7737], [10.5187, -3.2105, 3.2074], [13.865, -0.7371, 9.0587], [12.9651, -4.1255, 6.5496], [11.4517, -1.6889, 5.6569], [20.2828, 6.5523, 8.0609], [13.8844, 4.0767, 4.1138], [12.9471, 0.748, 1.6886], [11.4245, 3.1801, 0.7405], [10.5424, 1.6631, 3.1922], [13.8896, 4.1396, 8.9765], [12.9646, 0.7542, 6.5714], [11.4338, 3.1874, 5.6207], [10.5048, 1.693, 8.0525], [13.8623, 8.7336, 4.442], [12.9042, 5.4729, 1.6315], [11.4011, 8.0995, 0.7391], [10.5345, 6.5778, 3.1803], [23.6185, -0.7567, 9.0573], [12.9554, 5.6175, 6.5672], [21.1832, -1.7059, 5.6544], [20.2612, -3.1747, 8.0765], [18.7493, -0.7431, 9.0035], [17.8312, -4.098, 6.5636], [16.3147, -1.6737, 5.6575], [15.3823, -3.1954, 8.0851], [18.7494, 4.1212, 4.1113], [17.7605, 0.781, 1.6976], [16.3052, 3.1885, 0.7546], [15.3754, 1.6638, 3.2082], [18.7815, 4.1286, 8.977], [17.8451, 0.7554, 6.5674], [16.3183, 3.2055, 5.6426], [15.4121, 1.7118, 8.0171], [18.7237, 8.9763, 8.9698], [17.8557, 5.6348, 6.5503], [16.3392, 8.0533, 5.7031], [15.4176, 6.5438, 8.1145], [23.6323, 4.1039, 8.9729], [22.7304, 0.7534, 6.5836], [21.2183, 3.1738, 5.6166], [20.296, 1.6782, 8.0659], [12.3433, -8.3649, 1.6538], [11.442, -5.7153, 3.1614], [13.0876, -8.1319, 4.085], [13.9382, -6.4998, 1.6611], [5.6561, -4.1681, 0.7303], [6.5422, -0.7887, 3.2476], [8.0793, -3.196, 4.1271], [8.9702, -1.6627, 1.7031], [5.8144, 0.8949, 0.6367], [16.3696, -5.5235, 3.2213], [8.1641, 1.6857, 4.1606], [9.0193, 3.2198, 1.6881], [15.4195, -8.9974, 5.6498], [16.3021, -5.6329, 8.0691], [17.7987, -8.049, 8.9689], [18.767, -6.5365, 6.5584], [15.4059, -4.0882, 0.7663], [16.3139, -0.7587, 3.2196], [17.8633, -3.1658, 4.1337], [18.7589, -1.6635, 1.6972], [10.4729, -4.0433, 0.7699], [11.4433, -0.7715, 3.2097], [12.9465, -3.2059, 4.1212], [13.8686, -1.6825, 1.6972], [10.5292, -4.1469, 5.6191], [11.4437, -0.7403, 8.1024], [12.9252, -3.2342, 8.9696], [13.8761, -1.676, 6.5874], [10.5158, 0.7553, 0.7528], [11.4172, 4.0939, 3.1976], [12.9537, 1.6634, 4.1312], [13.8795, 3.1553, 1.6663], [10.5325, 0.7446, 5.6561], [21.168, -5.6037, 8.0172], [12.9482, 1.7244, 8.9851], [13.8773, 3.1996, 6.5543], [10.5088, 5.636, 0.7424], [21.3281, -0.7152, 3.1474], [12.9186, 6.457, 4.1242], [4.0722, -2.012, 1.6174], [20.2678, -4.1142, 5.6371], [21.196, -0.7605, 8.0913], [22.6897, -3.2178, 9.0278], [23.6238, -1.7411, 6.7139], [15.3962, -4.1025, 5.6437], [16.3067, -0.7541, 8.0978], [17.827, -3.1746, 8.9958], [18.7539, -1.6653, 6.5643], [15.3833, 0.7579, 0.7585], [16.3153, 4.0977, 3.2034], [17.7919, 1.6698, 4.149], [8.9631, -6.5437, 1.6667], [15.395, 0.7474, 5.6446], [16.3347, 4.1378, 8.0607], [17.8815, 1.7229, 8.955], [18.7786, 3.1987, 6.5417], [15.3924, 5.6327, 5.6554], [26.0703, -0.7565, 8.0969], [17.8468, 6.5593, 8.9959], [9.017, -1.6863, 6.5634], [20.3089, 0.7334, 5.6436], [21.2056, 4.1094, 8.0522], [22.716, 1.6765, 9.0003], [13.8824, -6.574, 6.5276], [10.3048, -8.978, 0.6938]]}}}}, "for reference, copper's vacancy, calculated alike": {"migration barrier, eV": {"r²SCAN": 0.81, "PBEsol": 0.82, "RPBE": 0.69}, "activation energy, with its formation, eV": {"r²SCAN": 1.96, "PBEsol": 2.07, "RPBE": 1.68}}, "run_times": ["r²SCAN relaxation of the crystal, and its stresses in each functional, in our DFT code (8 atoms): 62 s on 16 vCPUs (AMD EPYC).", "r²SCAN relaxation in our DFT code (128 atoms): 7 s on one H200.", "r²SCAN single point, with a search for lower electronic states, in our DFT code (128 atoms): 23 s on one H200.", "PBEsol single point, with a search for lower electronic states, in our DFT code (128 atoms): 15 s on one H200.", "RPBE single point, with a search for lower electronic states, in our DFT code (128 atoms): 13 s on one H200.", "r²SCAN vibrations in our DFT code, 2 runs (128 atoms): 16 s each on one H200.", "search for forms and paths on a learned potential (129 atoms): 3,354 s on 16 vCPUs (AMD EPYC).", "r²SCAN single points on proposed structures in our DFT code, 3 runs (129 atoms): 282 to 1,162 s each on 16 vCPUs (AMD EPYC, Intel Xeon).", "r²SCAN relaxation in our DFT code, 2 runs (129 atoms): 89 to 257 s each on 16 vCPUs (AMD EPYC).", "r²SCAN climbing-image elastic band in our DFT code (129 atoms): 34 s on one H100.", "r²SCAN single point, with a search for lower electronic states, in our DFT code, 2 runs (129 atoms): 403 to 1,836 s each on 16 vCPUs (AMD EPYC, Intel Xeon).", "PBEsol single point, with a search for lower electronic states, in our DFT code, 3 runs (129 atoms): 144 to 553 s each on 16 vCPUs (AMD EPYC, Intel Xeon).", "RPBE single point, with a search for lower electronic states, in our DFT code, 2 runs (129 atoms): 168 to 561 s each on 16 vCPUs (AMD EPYC, Intel Xeon).", "r²SCAN vibrations, for some of the atoms, in our DFT code, 9 runs (129 atoms): 4,575 to 9,177 s each on 16 vCPUs (AMD EPYC, Intel Xeon, Intel Xeon 6975P-C).", "r²SCAN single point, with a search for lower electronic states, in our DFT code (129 atoms): 25 s on one H100.", "RPBE single point, with a search for lower electronic states, in our DFT code (129 atoms): 15 s on one H100.", "r²SCAN vibrations, for some of the atoms, in our DFT code, 4 runs (129 atoms): 181 to 197 s each on one H100."]}